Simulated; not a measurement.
{"property": "how strain changes a point defect's energies", "host": "rhombohedral LaAlO3", "formula": "LaAlO3", "defect": "Si on a site of Al paired with a vacancy of O", "symbol": "Si_Al–v_O", "method": "Plane-wave PAW DFT, in a supercell of 160 sites with one k-point away from Γ, Gaussian smearing of 0.01 eV and no symmetry, at 0 K and without vibrations, dispersion or spin–orbit coupling. Each charge starts from its own lowest site, structure and spin, which a search of many sites, rebonded shapes and random moves had found in r²SCAN and HSE06, without strain and with an older build. HSE06 relaxed the atoms to 0.005 eV/Å without strain, and to 0.01 at each strain of the series. DD-r²SCAN and r²SCAN each moved the atoms again, without strain. Each method has its own lattice and elastic constants, and its cutoff's middle is 510 eV in HSE06, 570 eV in DD-r²SCAN and 570 eV in r²SCAN. DD-r²SCAN is a dielectric-dependent global hybrid on r²SCAN, whose 22.6% of exact exchange is the inverse of r²SCAN's optical permittivity. Each relaxed cell was searched for lower electronic states, with an open shell's net spin held. A strained one starts from the unstrained structure and magnetic order, so another form may come lower under strain. Dipoles come from the stress less the perfect supercell's, averaged over the defect's own symmetry. Charged formation energies have Kumagai and Oba's correction, with r²SCAN's static permittivity and its slope in the strain. Their dipoles take the band edge's own slope, in place of the program's estimated offset.", "known_error": "Against measurements, and as a share of their mean size, HSE06 missed the volumes of 12 dopants in Si, Ge, GaAs and diamond by 20% on average, the pressure shifts of 16 levels in Si, Ge, GaAs and InP by 19%, and the traceless dipoles of 6 defects in Si and diamond by 26%, with every clear sign right. Most of those levels' shifts are largely the band's own. No other host was checked, and so no oxide or nitride.", "definitions": "Strain and stress are positive in tension. The conventional cell's a lies along x and its b in the plane of x and y, and tensors are listed as xx, yy, zz, yz, xz and xy. The elastic dipole is minus the formation energy's slope in the strain, with the atoms' chemical potentials fixed. The relaxation volume is that energy's slope in the pressure, where 1 Å³ is 6.24 meV/GPa. It's the crystal's change of volume at a fixed number of sites. An atom's listed neighbours are only its nearest, and may leave out bonds that are over about a tenth longer. So these volumes and the series leave out the new site that a vacancy's atom may take elsewhere, which its formation volume and enthalpy would include. A charged defect's values depend on where its electrons go, and have the Fermi level tied to the valence band's top unless they name the conduction band. Where a strain splits either edge, dipoles and slopes take its mean, while the series takes the highest valence state and the lowest conduction one. Under biaxial strain the crystal is a film on the named plane with a free face, and under uniaxial stress a bar along the named direction with free sides, both by linear elasticity. Slopes are for the printed orientation under each equivalent plane or direction. The series takes at each sign the one that lowers the energy most, as if the defect could turn. Each charge is oriented and turned by itself, so the difference of two charges' printed slopes needn't be a level's. The values hold only for the printed form and its copies under the host's symmetry. Any form on an unlike site or along an unlike bond wasn't strained, though it can lie close in energy and have slopes of the other sign.", "notes": ["This host's stress is far from linear in a strain of 1%, so its elastic constants, and the volumes and slopes that rest on them, are rough.", "At the charge +3: In the search this pair lay above its separated parts at every Fermi level, so it isn't bound, and would last only while they can't move.", "At the charge +2: In the search this pair lay above its separated parts at every Fermi level, so it isn't bound, and would last only while they can't move.", "All the methods share a supercell and k-point that needn't have the host's symmetry. Where an unpaired electron has nearly equal orbitals to choose from, that can pick one or turn the dipole.", "The series has no value for the charge +3 at a biaxial strain of -2% and a biaxial strain of -1%, since the whole supercell distorted, so the strained host may not be stable around it.", "At a biaxial strain of -2% in HSE06, the charge +2 may have changed its form, as its energy is 229 meV higher than the stresses account for.", "The series has no value for the charge +2 at a biaxial strain of -1%, since the whole supercell distorted, so the strained host may not be stable around it.", "The series has no value for the charge +1 at a biaxial strain of -2% and a biaxial strain of -1%, since the whole supercell distorted, so the strained host may not be stable around it."], "host_crystal": {"space_group": "R-3c", "a_b_c_Å": {"HSE06": [5.359, 5.359, 13.07], "DD-r²SCAN": [5.341, 5.341, 13.046], "r²SCAN": [5.369, 5.369, 13.111]}, "volume_per_atom_Å3": {"HSE06": 10.83, "DD-r²SCAN": 10.74, "r²SCAN": 10.91}, "bulk_modulus_GPa": {"HSE06": 200, "DD-r²SCAN": 211, "r²SCAN": 200}, "elastic_constants_in_HSE06_GPa": {"C11": 333, "C12": 166, "C13": 95, "C14": 47, "C24": -47, "C33": 425, "C44": 115, "C56": 47, "C66": 83}, "band_gap_eV": {"HSE06": 5.46, "DD-r²SCAN": 6.22, "r²SCAN": 4.39}, "gap_under_pressure_meV_per_GPa": {"HSE06": -9.1, "DD-r²SCAN": -8.3, "r²SCAN": -5.9}, "dipole_to_add_per_unit_charge_for_the_conduction_band_in_HSE06_eV": [-3.9, -3.9, 2.6, 0.0, 0.0, 0.0]}, "states": [{"charge": 3, "net_spin_μB": 0, "structure_in_HSE06": {"point_group_within_0.1_Å": "1", "in_words": "One Si has 5 O at 1.66 to 1.75 Å, and lies 0.20 Å from a site of Al, which in the perfect crystal has 6 neighbours at a mean 1.90 Å. A site of O, which in the perfect crystal has 6 neighbours at a mean 2.42 Å, is empty, with 1 Al at 2.08 Å, 1 Si at 2.10 Å, 1 La at 2.61 Å, 2 La at 2.78 to 2.79 Å and 1 La at 2.96 Å from its middle.", "nearest_atoms_Å": ["Si 0.79 0.34 -0.60", "O 2.03 0.90 -1.56", "O 0.39 -1.17 -1.39", "O 1.68 -0.58 0.59", "O 0.68 1.63 0.59", "O -0.62 1.05 -1.37", "Al -2.16 -1.36 1.79", "La -2.11 1.93 0.61", "La 0.68 0.32 2.87", "La -2.12 -1.28 -1.66", "La 0.67 -2.89 0.60"]}, "Bader_charges_and_volumes_in_HSE06": "Si +3.28 e and 3.0 Å³; the perfect host's Al +2.59 e and 3.1 Å³; the perfect host's La +2.19 e and 16.3 Å³; the perfect host's O -1.59 e and 11.6 Å³", "elastic_dipole_eV": {"HSE06": [-2.4, -2.3, 0.8, 0.8, 1.0, -0.4], "DD-r²SCAN": [-3.0, -2.4, 0.6, 0.8, 1.1, -0.6], "r²SCAN": [-2.5, -2.1, 0.8, 0.8, 1.1, -0.5]}, "relaxation_volume_Å3": {"HSE06": -1.1, "DD-r²SCAN": -1.3, "r²SCAN": -1.0}, "relaxation_volume_with_the_Fermi_level_at_the_conduction_band_Å3": {"HSE06": -5.4, "DD-r²SCAN": -5.3, "r²SCAN": -3.9}, "slopes_of_the_formation_energy": {"meV_per_%_of_biaxial_strain": {"(0 0 1)": {"HSE06": 50, "DD-r²SCAN": 57, "r²SCAN": 49}}, "meV_per_%_of_strain_under_uniaxial_stress": {"[1 0 0]": {"HSE06": 17, "DD-r²SCAN": 22, "r²SCAN": 19}, "[1 1 0]": {"HSE06": 19, "DD-r²SCAN": 23, "r²SCAN": 20}, "[0 1 0]": {"HSE06": -3, "DD-r²SCAN": -5, "r²SCAN": -6}}}}, {"charge": 2, "net_spin_μB": 1, "structure_in_HSE06": {"point_group_within_0.04_Å": "1", "in_words": "One Si has 5 O at 1.70 to 1.77 Å, and lies 0.15 Å from a site of Al, which in the perfect crystal has 6 neighbours at a mean 1.90 Å. A site of O, which in the perfect crystal has 6 neighbours at a mean 2.42 Å, is empty, with 1 Al at 2.03 Å, 1 Si at 2.05 Å, 1 La at 2.52 Å, 2 La at 2.72 Å and 1 La at 2.90 Å from its middle. The largest moments, in μB, are 0.15 on Si, 0.15 on La, 0.12 on Al and 0.10 on La.", "nearest_atoms_Å": ["Si 0.77 0.34 -0.58", "O 2.06 0.87 -1.56", "O 0.47 -1.18 -1.44", "O 1.76 -0.55 0.58", "O -0.54 1.10 -1.51", "O 0.76 1.73 0.51", "Al -2.11 -1.32 1.75", "La -2.05 1.86 0.59", "La 0.67 0.30 2.80", "La -2.06 -1.26 -1.62", "La 0.66 -2.83 0.59"]}, "Bader_charges_and_volumes_in_HSE06": "Si +2.98 e and 5.5 Å³", "elastic_dipole_eV": {"HSE06": [-5.5, -4.0, -2.2, 0.5, 0.2, -1.7], "DD-r²SCAN": [-5.8, -4.5, -2.6, 0.3, 0.2, -1.5], "r²SCAN": [-5.2, -4.0, -2.5, 0.4, 0.3, -1.2]}, "relaxation_volume_Å3": {"HSE06": -3.1, "DD-r²SCAN": -3.3, "r²SCAN": -3.2}, "relaxation_volume_with_the_Fermi_level_at_the_conduction_band_Å3": {"HSE06": -6.1, "DD-r²SCAN": -6.0, "r²SCAN": -5.1}, "slopes_of_the_formation_energy": {"meV_per_%_of_biaxial_strain": {"(0 0 1)": {"HSE06": 85, "DD-r²SCAN": 92, "r²SCAN": 81}}, "meV_per_%_of_strain_under_uniaxial_stress": {"[1 0 0]": {"HSE06": 33, "DD-r²SCAN": 34, "r²SCAN": 30}, "[1 1 0]": {"HSE06": 36, "DD-r²SCAN": 36, "r²SCAN": 29}, "[0 1 0]": {"HSE06": -13, "DD-r²SCAN": -5, "r²SCAN": -5}}}}, {"charge": 1, "net_spin_μB": 0, "structure_in_HSE06": {"point_group_within_0.1_Å": "1", "in_words": "One Si has 5 O at 1.80 to 1.82 Å, and lies on a site of Al, which in the perfect crystal has 6 neighbours at a mean 1.90 Å. A site of O, which in the perfect crystal has 6 neighbours at a mean 2.42 Å, is empty, with 1 Si at 1.89 Å, 1 Al at 1.97 Å, 1 La at 2.47 Å, 2 La at 2.67 Å and 1 La at 2.85 Å from its middle.", "nearest_atoms_Å": ["Si 0.71 0.31 -0.54", "O 2.06 0.90 -1.58", "O 0.57 -1.18 -1.56", "O 1.91 -0.53 0.53", "O -0.49 1.17 -1.61", "O 0.85 1.82 0.47", "Al -2.01 -1.27 1.67", "La -1.95 1.84 0.54", "La 0.71 0.31 2.71", "La -1.96 -1.23 -1.63", "La 0.70 -2.77 0.55"]}, "Bader_charges_and_volumes_in_HSE06": "Si +2.32 e and 8.4 Å³", "elastic_dipole_eV": {"HSE06": [-8.0, -5.6, -4.9, 0.3, 0.9, -1.6], "DD-r²SCAN": [-8.2, -6.0, -5.1, 0.2, 0.6, -1.5], "r²SCAN": [-7.7, -5.5, -4.7, 0.3, 0.9, -1.5]}, "relaxation_volume_Å3": {"HSE06": -4.9, "DD-r²SCAN": -4.9, "r²SCAN": -4.8}, "relaxation_volume_with_the_Fermi_level_at_the_conduction_band_Å3": {"HSE06": -6.4, "DD-r²SCAN": -6.2, "r²SCAN": -5.7}, "slopes_of_the_formation_energy": {"meV_per_%_of_biaxial_strain": {"(0 0 1)": {"HSE06": 114, "DD-r²SCAN": 120, "r²SCAN": 111}}, "meV_per_%_of_strain_under_uniaxial_stress": {"[1 0 0]": {"HSE06": 45, "DD-r²SCAN": 46, "r²SCAN": 44}, "[1 1 0]": {"HSE06": 42, "DD-r²SCAN": 42, "r²SCAN": 41}, "[0 1 0]": {"HSE06": -12, "DD-r²SCAN": -3, "r²SCAN": -10}}}}], "levels": [{"transition": "(+3/+2)", "above_the_valence_band_eV": {"HSE06": 3.52, "DD-r²SCAN": 3.97, "r²SCAN": 2.72}, "growth_of_its_distance_from_the_valence_band_meV_per_GPa": {"HSE06": -13, "DD-r²SCAN": -13, "r²SCAN": -13}, "growth_of_its_distance_from_the_conduction_band_meV_per_GPa": {"HSE06": 4, "DD-r²SCAN": 4, "r²SCAN": 7}}, {"transition": "(+2/+1)", "above_the_valence_band_eV": {"HSE06": 3.7, "DD-r²SCAN": 4.26, "r²SCAN": 2.95}, "growth_of_its_distance_from_the_valence_band_meV_per_GPa": {"HSE06": -11, "DD-r²SCAN": -10, "r²SCAN": -10}, "growth_of_its_distance_from_the_conduction_band_meV_per_GPa": {"HSE06": 2, "DD-r²SCAN": 2, "r²SCAN": 4}}], "agreement_of_the_methods": "Each of the defect's volumes and slopes has 3 methods. Of the 21 that aren't close to zero, they agree on every sign, and their range is a median 15% of the largest size. They agree on the order of the charges' volumes.", "series_in_HSE06": {"hydrostatic_pressure": {"volume_change_%": [-1.5, 0.0, 1.5], "pressure_GPa": [3.1, 0.0, -2.89], "band_gap_eV": [5.426, 5.456, 5.486], "charge_+3": {"change_in_formation_energy_meV": [-24, 0, 13], "the_same_at_the_conduction_band_meV": [-115, 0, 102], "mean_distance_from_Si_to_its_5_nearest_O_Å": [1.727, 1.733, 1.738], "mean_distance_from_an_empty_site_of_O_to_its_neighbours_Å": [2.537, 2.552, 2.567]}, "charge_+2": {"change_in_formation_energy_meV": [-63, 0, 52], "the_same_at_the_conduction_band_meV": [-123, 0, 112], "mean_distance_from_Si_to_its_5_nearest_O_Å": [1.751, 1.756, 1.761], "mean_distance_from_an_empty_site_of_O_to_its_neighbours_Å": [2.473, 2.488, 2.504]}, "charge_+1": {"change_in_formation_energy_meV": [-97, 0, 87], "the_same_at_the_conduction_band_meV": [-127, 0, 117], "mean_distance_from_Si_to_its_5_nearest_O_Å": [1.808, 1.816, 1.825], "mean_distance_from_an_empty_site_of_O_to_its_neighbours_Å": [2.405, 2.42, 2.435]}, "(+3/+2)_above_the_valence_band_eV": [3.483, 3.522, 3.561], "(+2/+1)_above_the_valence_band_eV": [3.67, 3.704, 3.739]}, "biaxial_strain_on_(0 0 1)": {"strain_%": [-2.0, -1.0, 0.0, 1.0, 2.0], "stress_GPa": [-9.81, -4.72, 0.0, 4.4, 8.5], "volume_change_per_unit_strain": 1.55, "band_gap_eV": [5.244, 5.36, 5.456, 5.516, 5.526], "rise_of_the_valence_top_beyond_its_mean_slope_meV": [13, 3, 0, 23, 87], "charge_+3": {"change_in_formation_energy_meV": [null, null, 0, 102, 296], "the_same_at_the_conduction_band_meV": [null, null, 0, 281, 505], "mean_distance_from_Si_to_its_5_nearest_O_Å": [null, null, 1.733, 1.738, 1.743], "mean_distance_from_an_empty_site_of_O_to_its_neighbours_Å": [null, null, 2.552, 2.569, 2.588]}, "charge_+2": {"change_in_formation_energy_meV": [-82, null, 0, 112, 279], "the_same_at_the_conduction_band_meV": [-507, null, 0, 232, 418], "mean_distance_from_Si_to_its_5_nearest_O_Å": [1.747, null, 1.756, 1.762, 1.767], "mean_distance_from_an_empty_site_of_O_to_its_neighbours_Å": [2.457, null, 2.488, 2.505, 2.523]}, "charge_+1": {"change_in_formation_energy_meV": [null, null, 0, 120, 260], "the_same_at_the_conduction_band_meV": [null, null, 0, 180, 330], "mean_distance_from_Si_to_its_5_nearest_O_Å": [null, null, 1.816, 1.827, 1.838], "mean_distance_from_an_empty_site_of_O_to_its_neighbours_Å": [null, null, 2.42, 2.437, 2.455]}, "(+3/+2)_above_the_valence_band_eV": [null, null, 3.522, 3.532, 3.505], "(+2/+1)_above_the_valence_band_eV": [null, null, 3.704, 3.712, 3.685]}, "uniaxial_stress_along_[1 0 0]_unless_another_is_named": {"strain_%": [-1.0, 0.0, 1.0], "stress_GPa": [-2.82, 0.0, 3.0], "volume_change_per_unit_strain": 0.34, "band_gap_eV": [4.99, 5.456, 5.163], "rise_of_the_valence_top_beyond_its_mean_slope_meV": [78, 0, 32], "charge_+3": {"direction": ["[1 1 0]", null, "[0 1 0]"], "change_in_formation_energy_meV": [212, 0, 104], "the_same_at_the_conduction_band_meV": [-1186, 0, -775], "mean_distance_from_Si_to_its_5_nearest_O_Å": [1.731, 1.733, 1.734], "mean_distance_from_an_empty_site_of_O_to_its_neighbours_Å": [2.551, 2.552, 2.558]}, "charge_+2": {"direction": ["[1 1 0]", null, "[0 1 0]"], "change_in_formation_energy_meV": [132, 0, 83], "the_same_at_the_conduction_band_meV": [-801, 0, -503], "mean_distance_from_Si_to_its_5_nearest_O_Å": [1.755, 1.756, 1.759], "mean_distance_from_an_empty_site_of_O_to_its_neighbours_Å": [2.487, 2.488, 2.495]}, "charge_+1": {"direction": ["[1 0 0]", null, "[0 1 0]"], "change_in_formation_energy_meV": [42, 0, 46], "the_same_at_the_conduction_band_meV": [-424, 0, -247], "mean_distance_from_Si_to_its_5_nearest_O_Å": [1.818, 1.816, 1.822], "mean_distance_from_an_empty_site_of_O_to_its_neighbours_Å": [2.42, 2.42, 2.427]}, "(+3/+2)_above_the_valence_band_eV": [3.441, 3.522, 3.501], "(+2/+1)_above_the_valence_band_eV": [3.615, 3.704, 3.668]}}, "run_times": ["HSE06 relaxation and search for lower states of the perfect supercell, in the DFT code (160 atoms): 37 s on one H200.", "HSE06 relaxation and search for lower states, in the DFT code, 3 runs (159 atoms): 30 to 55 s each on one H100.", "HSE06 relaxations and searches for lower states under strain of the perfect supercell, in the DFT code, 5 runs (160 atoms): 50 to 96 s each on one H200.", "HSE06 relaxations and searches for lower states under strain, in the DFT code, 3 runs (159 atoms): 185 to 223 s each on one H100.", "DD-r²SCAN relaxation and search for lower states of the perfect supercell, in the DFT code (160 atoms): 49 s on one H200.", "DD-r²SCAN relaxation and search for lower states, in the DFT code, 3 runs (159 atoms): 41 s each on one H100.", "r²SCAN relaxation and search for lower states of the perfect supercell, in the DFT code (160 atoms): 339 s on 8 vCPUs (AMD EPYC).", "r²SCAN relaxation and search for lower states, in the DFT code, 3 runs (159 atoms): 239 to 498 s each on 8 vCPUs (AMD EPYC 9755)."]}